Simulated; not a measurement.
{"series": "The size of Zn on a site of In in crystals with a gap, at the charge -1", "what_changes": "the host", "about": "These values are gathered from the members' own records, and the series may have further members that aren't given here. A pair of members is compared in the methods that have both. The methods disagree on it if two put it in opposite orders, each by more than any stated margin, and it's otherwise too close to tell if one is within that margin. Signs are counted likewise. A percentage is null where the mean size is within the margin. Agreement between methods doesn't show that they're right.", "quantities": [{"quantity": "the relaxation volume with the Fermi level tied to the valence band's edge, in Å³", "methods_and_checks": ["Plane-wave PAW DFT, from supercells' stresses, with each method on its own lattice. Against measurements, and as a share of their mean size, HSE06 missed the volumes of 12 dopants in Si, Ge, GaAs and diamond by 20% on average, the pressure shifts of 16 levels in Si, Ge, GaAs and InP by 19%, and the traceless dipoles of 6 defects in Si and diamond by 26%, with every clear sign right. Most of those levels' shifts are largely the band's own. No other host was checked, and so no oxide or nitride."], "members": [{"member": "bixbyite In2O3", "HSE06": -3.1, "DD-r²SCAN": -3.3, "r²SCAN": -3.8}, {"member": "crystalline InGaZnO4 with Ga and Zn ordered", "HSE06": -4.7, "DD-r²SCAN": -4.7, "r²SCAN": -5.5, "HSEsol": -4.8}], "agreement": {"margin": 0.7, "all methods": {"on_each_member's_sign": {"agree": 2, "disagree": 0}, "on_each_pair's_order": {"agree": 1, "disagree": 0}}, "DD-r²SCAN against HSE06": {"on_each_member's_sign": {"agree": 2, "disagree": 0}, "on_each_pair's_order": {"agree": 1, "disagree": 0}, "mean_difference": -0.1, "mean_absolute_difference_as_percent_of_the_mean_size": 2.6, "mean_absolute_difference_in_changes_between_members_as_percent_of_their_mean_size": 12.5}, "r²SCAN against HSE06": {"on_each_member's_sign": {"agree": 2, "disagree": 0}, "on_each_pair's_order": {"agree": 1, "disagree": 0}, "mean_difference": -0.75, "mean_absolute_difference_as_percent_of_the_mean_size": 19.2, "mean_absolute_difference_in_changes_between_members_as_percent_of_their_mean_size": 6.3}}}]}